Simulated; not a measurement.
{"series": "added HCl, on bare rutile TiO₂(110)", "what_changes": "the coverage", "about": "These values are gathered from the members' own records, and the series may have further members that aren't given here. A pair of members is compared in the methods that have both. The methods disagree on it if two put it in opposite orders, each by more than any stated margin, and it's otherwise too close to tell if one is within that margin. Signs are counted likewise. A percentage is null where the mean size is within the margin. Agreement between methods doesn't show that they're right.", "quantities": [{"quantity": "the mean energy of HCl(g) → HCl(surface, split or whole), in eV", "methods_and_checks": ["r²SCAN+rVV10, on the lowest structures that a search on learned potentials and DFT's relaxations found. A mean or a change counts from the starting surface. RPBE, rev-vdW-DF2 and HSE06 are single points on the r²SCAN+rVV10 structures and lattice, and of those only rev-vdW-DF2 has dispersion. The cell keeps the untreated lattice, so a modified layer can be strained. Energies have no zero-point, thermal or spin–orbit terms, and none is a barrier. These values haven't been checked against measurements."], "members": [{"member": "0.9 per nm², or 1/6 for each (1×1) cell of the unreconstructed face", "note": "The added atoms lie on the surface, and break none of its back bonds. Still whole: 0 of the 1 HCl.", "r²SCAN+rVV10": -1.54, "RPBE": -0.71, "rev-vdW-DF2": -1.33, "HSE06": -1.23}, {"member": "1.7 per nm², or 1/3 for each (1×1) cell of the unreconstructed face", "note": "The added atoms lie on the surface, and break none of its back bonds. Still whole: 0 of the 2 HCl.", "r²SCAN+rVV10": -1.49, "RPBE": -0.66, "rev-vdW-DF2": -1.28, "HSE06": -1.18}, {"member": "2.6 per nm², or 1/2 for each (1×1) cell of the unreconstructed face", "note": "The added atoms lie on the surface, and break none of its back bonds. Still whole: 0 of the 3 HCl.", "r²SCAN+rVV10": -1.39, "RPBE": -0.53, "rev-vdW-DF2": -1.19, "HSE06": -1.05}, {"member": "3.5 per nm², or 2/3 for each (1×1) cell of the unreconstructed face", "note": "Back bonds broken in the cell: 3. Added atoms that lie beneath a neighbour, other than H on N, O or a halogen: 0. Still whole: 0 of the 4 HCl. New bonds among the surface's own atoms: 1 Ti–O. A structure with no broken back bond, and no added atom beneath a neighbour, is within 0.01 eV for each added atom, which is too near to rank. Formed, and still on the surface: 1 H₂O (1 bonded to an atom of the surface).", "r²SCAN+rVV10": -1.34, "RPBE": -0.48, "rev-vdW-DF2": -1.15, "HSE06": -1.0}, {"member": "5.2 per nm², or 1 for each (1×1) cell of the unreconstructed face", "note": "Back bonds broken in the cell: 4. Added atoms that lie beneath a neighbour, other than H on N, O or a halogen: 0. Still whole: 0 of the 6 HCl. New bonds among the surface's own atoms: 2 Ti–O. Formed, and still on the surface: 2 H₂O (2 bonded to an atom of the surface).", "r²SCAN+rVV10": -1.21, "RPBE": -0.29, "rev-vdW-DF2": -1.03, "HSE06": -0.84}, {"member": "7.8 per nm², or 3/2 for each (1×1) cell of the unreconstructed face", "note": "Back bonds broken in the cell: 4. Added atoms that lie beneath a neighbour, other than H on N, O or a halogen: 0. Still whole: 2 of the 9 HCl. New bonds among the surface's own atoms: 2 Ti–O. Formed, and still on the surface: 2 H₂O (2 bonded to an atom of the surface).", "r²SCAN+rVV10": -0.91, "RPBE": -0.16, "rev-vdW-DF2": -0.78, "HSE06": -0.59}], "agreement": {"margin": 0.03, "all methods": {"on_each_member's_sign": {"agree": 6, "disagree": 0}, "on_each_pair's_order": {"agree": 15, "disagree": 0}}, "RPBE against r²SCAN+rVV10": {"on_each_member's_sign": {"agree": 6, "disagree": 0}, "on_each_pair's_order": {"agree": 15, "disagree": 0}, "mean_difference": 0.842, "mean_absolute_difference_as_percent_of_the_mean_size": 64.1, "mean_absolute_difference_in_changes_between_members_as_percent_of_their_mean_size": 24.0}, "rev-vdW-DF2 against r²SCAN+rVV10": {"on_each_member's_sign": {"agree": 6, "disagree": 0}, "on_each_pair's_order": {"agree": 15, "disagree": 0}, "mean_difference": 0.187, "mean_absolute_difference_as_percent_of_the_mean_size": 14.2, "mean_absolute_difference_in_changes_between_members_as_percent_of_their_mean_size": 12.4}, "HSE06 against r²SCAN+rVV10": {"on_each_member's_sign": {"agree": 6, "disagree": 0}, "on_each_pair's_order": {"agree": 15, "disagree": 0}, "mean_difference": 0.332, "mean_absolute_difference_as_percent_of_the_mean_size": 25.3, "mean_absolute_difference_in_changes_between_members_as_percent_of_their_mean_size": 10.1}}}, {"quantity": "the rise of the vacuum level over the slab's inside, in eV", "methods_and_checks": [{"for": ["0.9 per nm², or 1/6 for each (1×1) cell of the unreconstructed face", "1.7 per nm², or 1/3 for each (1×1) cell of the unreconstructed face", "2.6 per nm², or 1/2 for each (1×1) cell of the unreconstructed face"], "about": "r²SCAN+rVV10, on the lowest structures that a search on learned potentials and DFT's relaxations found. A mean or a change counts from the starting surface. RPBE, rev-vdW-DF2 and HSE06 are single points on the r²SCAN+rVV10 structures and lattice, and of those only rev-vdW-DF2 has dispersion. The cell keeps the untreated lattice, so a modified layer can be strained. Energies have no zero-point, thermal or spin–orbit terms, and none is a barrier. These values haven't been checked against measurements."}, {"for": ["3.5 per nm², or 2/3 for each (1×1) cell of the unreconstructed face", "5.2 per nm², or 1 for each (1×1) cell of the unreconstructed face", "7.8 per nm², or 3/2 for each (1×1) cell of the unreconstructed face"], "about": "r²SCAN+rVV10, on the lowest structures that a search on learned potentials and DFT's relaxations found. A mean or a change counts from the starting surface. RPBE, rev-vdW-DF2 and HSE06 are single points on the r²SCAN+rVV10 structures and lattice, and of those only rev-vdW-DF2 has dispersion. The cell keeps the untreated lattice, so a modified layer can be strained. Energies have no zero-point, thermal or spin–orbit terms, and none is a barrier. These values haven't been checked against measurements. A rebuilt layer's shift of levels depends on the structure that its search ended in, which all the methods share. In 76 such layers a second search moved it by a mean 22% (0.24 eV) in r²SCAN+rVV10, and by up to 2 eV, with a change of sign. It moved 78 plain overlayers' shifts by a mean 4%, and seven of those by 0.05 to 0.5 eV."}], "members": [{"member": "0.9 per nm², or 1/6 for each (1×1) cell of the unreconstructed face", "r²SCAN+rVV10": 0.14, "RPBE": 0.17, "rev-vdW-DF2": 0.12, "HSE06": 0.15}, {"member": "1.7 per nm², or 1/3 for each (1×1) cell of the unreconstructed face", "r²SCAN+rVV10": 0.22, "RPBE": 0.27, "rev-vdW-DF2": 0.19, "HSE06": 0.23}, {"member": "2.6 per nm², or 1/2 for each (1×1) cell of the unreconstructed face", "r²SCAN+rVV10": 0.43, "RPBE": 0.48, "rev-vdW-DF2": 0.38, "HSE06": 0.45}, {"member": "3.5 per nm², or 2/3 for each (1×1) cell of the unreconstructed face", "r²SCAN+rVV10": 0.48, "RPBE": 0.54, "rev-vdW-DF2": 0.42, "HSE06": 0.49}, {"member": "5.2 per nm², or 1 for each (1×1) cell of the unreconstructed face", "r²SCAN+rVV10": 0.47, "RPBE": 0.53, "rev-vdW-DF2": 0.39, "HSE06": 0.49}, {"member": "7.8 per nm², or 3/2 for each (1×1) cell of the unreconstructed face", "r²SCAN+rVV10": 1.32, "RPBE": 1.37, "rev-vdW-DF2": 1.19, "HSE06": 1.41}], "agreement": {"margin": 0.03, "all methods": {"on_each_member's_sign": {"agree": 6, "disagree": 0}, "on_each_pair's_order": {"agree": 13, "disagree": 0, "too_close_to_tell": 2}}, "RPBE against r²SCAN+rVV10": {"on_each_member's_sign": {"agree": 6, "disagree": 0}, "on_each_pair's_order": {"agree": 14, "disagree": 0, "too_close_to_tell": 1}, "mean_difference": 0.05, "mean_absolute_difference_as_percent_of_the_mean_size": 9.8, "mean_absolute_difference_in_changes_between_members_as_percent_of_their_mean_size": 2.7}, "rev-vdW-DF2 against r²SCAN+rVV10": {"on_each_member's_sign": {"agree": 6, "disagree": 0}, "on_each_pair's_order": {"agree": 13, "disagree": 0, "too_close_to_tell": 2}, "mean_difference": -0.0617, "mean_absolute_difference_as_percent_of_the_mean_size": 12.1, "mean_absolute_difference_in_changes_between_members_as_percent_of_their_mean_size": 10.6}, "HSE06 against r²SCAN+rVV10": {"on_each_member's_sign": {"agree": 6, "disagree": 0}, "on_each_pair's_order": {"agree": 14, "disagree": 0, "too_close_to_tell": 1}, "mean_difference": 0.0267, "mean_absolute_difference_as_percent_of_the_mean_size": 5.2, "mean_absolute_difference_in_changes_between_members_as_percent_of_their_mean_size": 6.5}}}, {"quantity": "the energy to take off H₂O(g), in eV", "methods_and_checks": ["r²SCAN+rVV10. Each value is one local removal from the lowest structure that a search found, with ligands from within 5 Å. What stays behind was only relaxed, so a value is an upper bound, and can jump by several eV between members with the atom that was within reach and how well its hole heals. All the methods share those structures, so their agreement doesn't make such a jump a trend in etching. None has been checked against a measurement. RPBE, rev-vdW-DF2 and HSE06 are single points on the r²SCAN+rVV10 structures and lattice, and of those only rev-vdW-DF2 has dispersion. The cell keeps the untreated lattice, so a modified layer can be strained. Energies have no zero-point, thermal or spin–orbit terms, and none is a barrier."], "members": [{"member": "1.7 per nm², or 1/3 for each (1×1) cell of the unreconstructed face", "note": "Bonds cut: 3 Ti–O and 2 O–H. It had none of its 2 ligands, and took 2 from other atoms. With the rest in its lowest known form it would be 1.63 eV in r²SCAN+rVV10.", "r²SCAN+rVV10": 3.0, "RPBE": 2.08, "rev-vdW-DF2": 2.7, "HSE06": 2.69}, {"member": "2.6 per nm², or 1/2 for each (1×1) cell of the unreconstructed face", "note": "Bonds cut: 2 Ti–O and 1 O–H. It had 1 of its 2 ligands, and took 1 from other atoms.", "r²SCAN+rVV10": 2.3, "RPBE": 1.08, "rev-vdW-DF2": 1.94, "HSE06": 1.91}, {"member": "3.5 per nm², or 2/3 for each (1×1) cell of the unreconstructed face", "note": "Bonds cut: 1 Ti–O. It had 2 of its 2 ligands already.", "r²SCAN+rVV10": 1.47, "RPBE": 0.58, "rev-vdW-DF2": 1.28, "HSE06": 1.12}, {"member": "5.2 per nm², or 1 for each (1×1) cell of the unreconstructed face", "note": "Bonds cut: 1 Ti–O. It had 2 of its 2 ligands already.", "r²SCAN+rVV10": 1.3, "RPBE": 0.32, "rev-vdW-DF2": 1.1, "HSE06": 0.93}, {"member": "7.8 per nm², or 3/2 for each (1×1) cell of the unreconstructed face", "note": "Bonds cut: 2 Ti–O and 1 O–H. It had 1 of its 2 ligands, and took 1 from other atoms.", "r²SCAN+rVV10": 0.84, "RPBE": 0.33, "rev-vdW-DF2": 0.74, "HSE06": 0.58}], "agreement": {"margin": 0.03, "all methods": {"on_each_member's_sign": {"agree": 5, "disagree": 0}, "on_each_pair's_order": {"agree": 9, "disagree": 0, "too_close_to_tell": 1}}, "RPBE against r²SCAN+rVV10": {"on_each_member's_sign": {"agree": 5, "disagree": 0}, "on_each_pair's_order": {"agree": 9, "disagree": 0, "too_close_to_tell": 1}, "mean_difference": -0.904, "mean_absolute_difference_as_percent_of_the_mean_size": 50.7, "mean_absolute_difference_in_changes_between_members_as_percent_of_their_mean_size": 28.4}, "rev-vdW-DF2 against r²SCAN+rVV10": {"on_each_member's_sign": {"agree": 5, "disagree": 0}, "on_each_pair's_order": {"agree": 10, "disagree": 0}, "mean_difference": -0.23, "mean_absolute_difference_as_percent_of_the_mean_size": 12.9, "mean_absolute_difference_in_changes_between_members_as_percent_of_their_mean_size": 11.8}, "HSE06 against r²SCAN+rVV10": {"on_each_member's_sign": {"agree": 5, "disagree": 0}, "on_each_pair's_order": {"agree": 10, "disagree": 0}, "mean_difference": -0.336, "mean_absolute_difference_as_percent_of_the_mean_size": 18.9, "mean_absolute_difference_in_changes_between_members_as_percent_of_their_mean_size": 6.0}}}, {"quantity": "the energy to take off TiCl₄(g), in eV", "methods_and_checks": ["r²SCAN+rVV10. Each value is one local removal from the lowest structure that a search found, with ligands from within 5 Å. What stays behind was only relaxed, so a value is an upper bound, and can jump by several eV between members with the atom that was within reach and how well its hole heals. All the methods share those structures, so their agreement doesn't make such a jump a trend in etching. None has been checked against a measurement. RPBE, rev-vdW-DF2 and HSE06 are single points on the r²SCAN+rVV10 structures and lattice, and of those only rev-vdW-DF2 has dispersion. The cell keeps the untreated lattice, so a modified layer can be strained. Energies have no zero-point, thermal or spin–orbit terms, and none is a barrier."], "members": [{"member": "5.2 per nm², or 1 for each (1×1) cell of the unreconstructed face", "note": "Bonds cut: 5 Ti–O and 4 Ti–Cl. It had 1 of its 4 ligands, and took 3 from other atoms.", "r²SCAN+rVV10": 4.18, "RPBE": -0.07, "rev-vdW-DF2": 3.38, "HSE06": 2.51}, {"member": "7.8 per nm², or 3/2 for each (1×1) cell of the unreconstructed face", "note": "Bonds cut: 3 Ti–Cl, 5 Ti–O and 2 Cl–H. It had 1 of its 4 ligands, but by the net change it left 1 of those behind, and took 4 from other atoms.", "r²SCAN+rVV10": 1.53, "RPBE": -1.68, "rev-vdW-DF2": 1.13, "HSE06": 0.12}], "agreement": {"margin": 0.03, "all methods": {"on_each_member's_sign": {"agree": 0, "disagree": 2}, "on_each_pair's_order": {"agree": 1, "disagree": 0}}, "RPBE against r²SCAN+rVV10": {"on_each_member's_sign": {"agree": 0, "disagree": 2}, "on_each_pair's_order": {"agree": 1, "disagree": 0}, "mean_difference": -3.73, "mean_absolute_difference_as_percent_of_the_mean_size": 130.6, "mean_absolute_difference_in_changes_between_members_as_percent_of_their_mean_size": 39.2}, "rev-vdW-DF2 against r²SCAN+rVV10": {"on_each_member's_sign": {"agree": 2, "disagree": 0}, "on_each_pair's_order": {"agree": 1, "disagree": 0}, "mean_difference": -0.6, "mean_absolute_difference_as_percent_of_the_mean_size": 21.0, "mean_absolute_difference_in_changes_between_members_as_percent_of_their_mean_size": 15.1}, "HSE06 against r²SCAN+rVV10": {"on_each_member's_sign": {"agree": 2, "disagree": 0}, "on_each_pair's_order": {"agree": 1, "disagree": 0}, "mean_difference": -1.54, "mean_absolute_difference_as_percent_of_the_mean_size": 53.9, "mean_absolute_difference_in_changes_between_members_as_percent_of_their_mean_size": 9.8}}}]}